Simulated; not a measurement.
{"series": "Adsorption of SiMe3(NMe2) on wurtzite ZnO(10-10)", "what_changes": "how the surface is ended", "about": "These values are gathered from the members' own records, and the series may have further members that aren't given here. A pair of members is compared in the methods that have both. The methods disagree on it if two put it in opposite orders, each by more than any stated margin, and it's otherwise too close to tell if one is within that margin. Signs are counted likewise. A percentage is null where the mean size is within the margin. Agreement between methods doesn't show that they're right.", "quantities": [{"quantity": "adsorption energy, in eV", "methods_and_checks": ["Plane-wave PAW DFT, with one adsorbate in a periodic slab's cell. A learned potential proposed the poses, r²SCAN+rVV10 relaxed the best, and the other functionals took its lowest structure, which they relaxed again on metals and left as it was elsewhere, so another form may be lower in them. Each value is for the lowest structure found in which the adsorbate stays whole, counted from the clean slab and the free adsorbate, and is negative for binding. A member that reacted in every start, or in effect in its lowest structure, is missing. Reactions weren't searched for and no barrier was calculated, so a member with no remark on a lower product may be only metastable too. Members can also differ in their cell, as each one's coverage shows, and unlike surfaces in their slab's thickness and in how fully they're ended."], "members": [{"member": "bare wurtzite ZnO(10-10)", "note": "0.7 per nm²; N bonded to the surface's Zn at 2.13 Å; its class is unchecked against measurements", "r²SCAN+rVV10": -1.68, "rev-vdW-DF2": -1.39, "RPBE-D3": -1.64, "HSE06-D3": -1.63, "ωB97M-V": -1.67}, {"member": "fluorinated wurtzite ZnO(10-10), with 11.9 F per nm²", "note": "0.7 per nm²; N bonded to the surface's Zn at 2.02 Å, with 1 Zn–O bond of the slab opened; counted from a metastable form of the clean slab; its class is unchecked against measurements", "r²SCAN+rVV10": -1.62, "rev-vdW-DF2": -1.44, "RPBE-D3": -1.48, "HSE06-D3": -1.51, "ωB97M-V": -1.61}, {"member": "hydroxylated wurtzite ZnO(10-10), with 3.0 terminal OH, 3.0 bridging OH and 3.0 H₂O per nm²", "note": "0.7 per nm²; hydrogen-bonded; its class is unchecked against measurements", "r²SCAN+rVV10": -0.77, "rev-vdW-DF2": -0.67, "RPBE-D3": -0.74, "HSE06-D3": -0.76, "ωB97M-V": -0.72}], "agreement": {"margin": 0.05, "all methods": {"on_each_member's_sign": {"agree": 3, "disagree": 0}, "on_each_pair's_order": {"agree": 2, "disagree": 0, "too_close_to_tell": 1}}, "rev-vdW-DF2 against r²SCAN+rVV10": {"on_each_member's_sign": {"agree": 3, "disagree": 0}, "on_each_pair's_order": {"agree": 2, "disagree": 0, "too_close_to_tell": 1}, "mean_difference": 0.19, "mean_absolute_difference_as_percent_of_the_mean_size": 14.0, "mean_absolute_difference_in_changes_between_members_as_percent_of_their_mean_size": 20.9}, "RPBE-D3 against r²SCAN+rVV10": {"on_each_member's_sign": {"agree": 3, "disagree": 0}, "on_each_pair's_order": {"agree": 3, "disagree": 0}, "mean_difference": 0.07, "mean_absolute_difference_as_percent_of_the_mean_size": 5.2, "mean_absolute_difference_in_changes_between_members_as_percent_of_their_mean_size": 12.1}, "HSE06-D3 against r²SCAN+rVV10": {"on_each_member's_sign": {"agree": 3, "disagree": 0}, "on_each_pair's_order": {"agree": 3, "disagree": 0}, "mean_difference": 0.0567, "mean_absolute_difference_as_percent_of_the_mean_size": 4.2, "mean_absolute_difference_in_changes_between_members_as_percent_of_their_mean_size": 11.0}, "ωB97M-V against r²SCAN+rVV10": {"on_each_member's_sign": {"agree": 3, "disagree": 0}, "on_each_pair's_order": {"agree": 3, "disagree": 0}, "mean_difference": 0.0233, "mean_absolute_difference_as_percent_of_the_mean_size": 1.7, "mean_absolute_difference_in_changes_between_members_as_percent_of_their_mean_size": 4.4}}}]}